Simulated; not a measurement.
{"series": "Wet etching by HF₂⁻, with 3 further water molecules: M(NH₂)₃–NHM(NH₂)₃", "what_changes": "the element M", "about": "These values are gathered from the members' own records, and the series may have further members that aren't given here. A pair of members is compared in the methods that have both. The methods disagree on it if two put it in opposite orders, each by more than any stated margin, and it's otherwise too close to tell if one is within that margin. Signs are counted likewise. A percentage is null where the mean size is within the margin. Agreement between methods doesn't show that they're right.", "quantities": [{"quantity": "the free-energy barrier at 25 °C, in kJ/mol, as the largest rise from the separate reactants, their complex or an intermediate", "methods_and_checks": ["Each cluster is a free molecule, whose name gives the bond that breaks after a dash, or as atoms 1 and 2 of its SMILES, and one step's rate isn't a film's etch rate. The functionals' values are def2-TZVPD single points by PySCF 2.15.1, in SMD water unless another continuum is named, on B3LYP-D4's structures, which a learned potential proposed, and with B3LYP-D4's vibrations. Any CCSD(T) is Psi4 1.11's DLPNO, with MP2's correction to the basis limit and ωB97M-V's solvation. The separate reactants are the cluster alone, and the etchant with its waters, each at 1 mol/L but for water, which is pure. Every method's barrier is along the path whose top is the lowest found by ωB97M-V, though it may start from a minimum beside that path, and every method's highest free energy is on that same path, which needn't be the lowest by the other methods. These calculations missed their check against measurements. ωB97M-V's barriers are 13 kJ/mol (17%) off on average for molecules in water, and order 49 of 53 clearly different pairs rightly, but its differences are about as far off as the measured ones are large. Against films' etch rates it's 27 kJ/mol (30%) off for Si, Ge and their compounds, and 44 (54%) too low for metals' oxides. It orders only 24 of 35 clear pairs of films rightly, and wrongly makes nitride faster than silica in dilute HF, and Ge slower than Si in H₂O₂.", {"for": ["Ti(NH₂)₃–NHTi(NH₂)₃", "Hf(NH₂)₃–NHHf(NH₂)₃"], "about": "A metal starts with at most four neighbours here, fewer than it has in many solids, and so may react far more easily than its film. Its levels include its uptake of water, which is taken to be fast, so they aren't like for like with a nonmetal's. It can take up only the case's own few waters, which it shares with any second metal, so it may still have too few."}]}, {"quantity": "the path's highest free energy above the separate reactants at 25 °C, in kJ/mol", "methods_and_checks": ["Each cluster is a free molecule, whose name gives the bond that breaks after a dash, or as atoms 1 and 2 of its SMILES, and one step's rate isn't a film's etch rate. The functionals' values are def2-TZVPD single points by PySCF 2.15.1, in SMD water unless another continuum is named, on B3LYP-D4's structures, which a learned potential proposed, and with B3LYP-D4's vibrations. Any CCSD(T) is Psi4 1.11's DLPNO, with MP2's correction to the basis limit and ωB97M-V's solvation. The separate reactants are the cluster alone, and the etchant with its waters, each at 1 mol/L but for water, which is pure. Every method's barrier is along the path whose top is the lowest found by ωB97M-V, though it may start from a minimum beside that path, and every method's highest free energy is on that same path, which needn't be the lowest by the other methods. These calculations missed their check against measurements. ωB97M-V's barriers are 13 kJ/mol (17%) off on average for molecules in water, and order 49 of 53 clearly different pairs rightly, but its differences are about as far off as the measured ones are large. Against films' etch rates it's 27 kJ/mol (30%) off for Si, Ge and their compounds, and 44 (54%) too low for metals' oxides. It orders only 24 of 35 clear pairs of films rightly, and wrongly makes nitride faster than silica in dilute HF, and Ge slower than Si in H₂O₂.", {"for": ["Ti(NH₂)₃–NHTi(NH₂)₃", "Hf(NH₂)₃–NHHf(NH₂)₃"], "about": "A metal starts with at most four neighbours here, fewer than it has in many solids, and so may react far more easily than its film. Its levels include its uptake of water, which is taken to be fast, so they aren't like for like with a nonmetal's. It can take up only the case's own few waters, which it shares with any second metal, so it may still have too few."}], "members": [{"member": "Si(NH₂)₃–NHSi(NH₂)₃", "ωB97M-V": 38.6, "PBE0-D3(BJ)": 34.5, "r²SCAN-D4": 25.2, "LC-ωPBE-D3(BJ)": 34.9, "ωB97M-V in C-PCM": 50.4}, {"member": "Ti(NH₂)₃–NHTi(NH₂)₃", "ωB97M-V": -314.5, "PBE0-D3(BJ)": -293.5, "r²SCAN-D4": -315.4, "LC-ωPBE-D3(BJ)": -342.5, "ωB97M-V in C-PCM": -293.2}, {"member": "Hf(NH₂)₃–NHHf(NH₂)₃", "ωB97M-V": -310.1, "PBE0-D3(BJ)": -293.2, "r²SCAN-D4": -320.8, "LC-ωPBE-D3(BJ)": -327.3, "ωB97M-V in C-PCM": -284.5}], "agreement": {"margin": 4.0, "all methods": {"on_each_member's_sign": {"agree": 3, "disagree": 0}, "on_each_pair's_order": {"agree": 2, "disagree": 1}}, "PBE0-D3(BJ) against ωB97M-V": {"on_each_member's_sign": {"agree": 3, "disagree": 0}, "on_each_pair's_order": {"agree": 2, "disagree": 0, "too_close_to_tell": 1}, "mean_difference": 11.3, "mean_absolute_difference_as_percent_of_the_mean_size": 6.3, "mean_absolute_difference_in_changes_between_members_as_percent_of_their_mean_size": 7.1}, "r²SCAN-D4 against ωB97M-V": {"on_each_member's_sign": {"agree": 3, "disagree": 0}, "on_each_pair's_order": {"agree": 2, "disagree": 1}, "mean_difference": -8.33, "mean_absolute_difference_as_percent_of_the_mean_size": 3.8, "mean_absolute_difference_in_changes_between_members_as_percent_of_their_mean_size": 3.5}, "LC-ωPBE-D3(BJ) against ωB97M-V": {"on_each_member's_sign": {"agree": 3, "disagree": 0}, "on_each_pair's_order": {"agree": 3, "disagree": 0}, "mean_difference": -16.3, "mean_absolute_difference_as_percent_of_the_mean_size": 7.4, "mean_absolute_difference_in_changes_between_members_as_percent_of_their_mean_size": 6.9}, "ωB97M-V in C-PCM against ωB97M-V": {"on_each_member's_sign": {"agree": 3, "disagree": 0}, "on_each_pair's_order": {"agree": 3, "disagree": 0}, "mean_difference": 19.6, "mean_absolute_difference_as_percent_of_the_mean_size": 8.9, "mean_absolute_difference_in_changes_between_members_as_percent_of_their_mean_size": 3.9}}}]}